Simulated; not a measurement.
{"property": "segregation of a dopant, solute or vacancy to a planar fault", "host": "SiC", "host_structure": "4H", "fault": "single Shockley stacking fault (3,1) on (0 0 0 1)", "guest": "Sn on a site of Si, neutral", "series": ["Guests on sites of Si at the single Shockley stacking fault (3,1) on (0 0 0 1) in 4H-SiC"], "definition": "A segregation energy is that of the cell with the guest at a site, less that with it at the reference, 14.2 Å from the fault's middle. A negative one means that the fault binds the guest. The fault's numbers are Zhdanov's, counted towards the Si face. The record is for this charge alone, which needn't be the stable one. The perfect crystal has two unlike sites, and the reference is the lower, which is hexagonal. Far from the fault the cubic one lies 0.043 eV higher in r²SCAN, and that much of such a site's energy isn't the fault's doing.", "method": "r²SCAN in VASP 6.6.1, with plane waves and PAW, in a fixed periodic cell of 288 sites, in which the faults lie 30 Å apart and the guest 10.7 Å from its images. The learned potential PET-MAD, which knows no charge, relaxed 24 starts, with the guest or its neighbours pushed off each site. r²SCAN relaxed every atom, from each ideal site, shaken and without symmetry. It took the PAW files C, Si and Sn_d, and our own optimiser moved the atoms. Any Bader charges are critic2's, on VASP's grid, and any moments are within the PAW spheres. The plane waves had a cutoff of 500 eV, with Gaussian smearing of 0.01 eV, and energies are taken to zero width. The k-mesh was 2×2×1, shifted off Γ. Each final structure was run with and without spin, unless it had closed shells and a gap of over 0.4 eV, and the lower state kept. HSE06 and PBEsol repeated the main sites as single points on r²SCAN's structures, at 500 and 500 eV. The structures were scaled by 1.001 for PBEsol, which brings the pure host to that functional's own volume. HSE06 began from r²SCAN's spin, at the one k-point (¼, ¼, ¼) and with a coarser grid for the orbitals, and its energies add r²SCAN's change from those to its own mesh and grid. There is no spin–orbit coupling, and no vibration or temperature. Neighbours are listed out to 2.30 Å, or to 1.22 times the nearest one's distance if that is more. The clean fault's and the perfect crystal's values are from smaller cells, with their own meshes and cutoffs.", "known_errors": "No segregation energy has been checked against a measurement. Wider or longer cells moved ten guests' energies by 0.003 eV (3%) on average, and at most by 0.019. A search with about three times the starts, and harder shakes, changed one of 32 cases drawn at random by over 0.01 eV: an interstitial H, by 0.08. None of those guests had a lone pair. Any checks and tests that are quoted were made in another program, our DFT code, on like cells. On 33 cases in semiconductors, the two programs' segregation energies differed on average by 0.005 eV (2%) in r²SCAN and 0.004 (2%) in HSE06, and at most by 0.04 of 1.5 eV.", "segregation_energy_on_the_site_nearest_the_fault's_middle_eV": {"r2SCAN": 0.045, "HSE06": 0.043, "PBEsol": 0.041}, "agreement": "The methods agree on the sign. They span 0.004, or 9% of their mean size.", "lowest_site_near_the_fault": {"height_ang": 4.09, "segregation_energy_eV": {"r2SCAN": -0.007, "HSE06": -0.002, "PBEsol": 0.003}}, "sites": [{"height_ang": -0.95, "segregation_energy_eV": {"r2SCAN": 0.045, "HSE06": 0.043, "PBEsol": 0.041}, "r2SCAN": {"without_the_guest": {"stacking": "cubic", "neighbours_ang": "3 C at 1.883, 1 C at 1.888"}, "neighbours_ang": "3 C at 2.085, 1 C at 2.092", "move_off_the_site_ang": 0.0, "bader_charge_e": 1.5, "gap_on_a_mesh_that_misses_the_band_edges_eV": 2.76}}, {"height_ang": 1.57, "segregation_energy_eV": {"r2SCAN": 0.001, "HSE06": 0.0, "PBEsol": -0.001}, "r2SCAN": {"without_the_guest": {"stacking": "hexagonal", "neighbours_ang": "3 C at 1.884, 1 C at 1.893"}, "neighbours_ang": "3 C at 2.087, 1 C at 2.094", "move_off_the_site_ang": 0.0, "bader_charge_e": 1.5, "gap_on_a_mesh_that_misses_the_band_edges_eV": 2.76}}, {"height_ang": -3.47, "segregation_energy_eV": {"r2SCAN": 0.04}, "r2SCAN": {"without_the_guest": {"stacking": "cubic", "neighbours_ang": "3 C at 1.882, 1 C at 1.888"}, "neighbours_ang": "4 C at 2.088", "move_off_the_site_ang": 0.01, "bader_charge_e": 1.6, "gap_on_a_mesh_that_misses_the_band_edges_eV": 2.72}}, {"height_ang": 4.09, "segregation_energy_eV": {"r2SCAN": -0.007, "HSE06": -0.002, "PBEsol": 0.003}, "r2SCAN": {"without_the_guest": {"stacking": "hexagonal", "neighbours_ang": "3 C at 1.884, 1 C at 1.893"}, "neighbours_ang": "4 C at 2.089", "move_off_the_site_ang": 0.01, "bader_charge_e": 1.6, "gap_on_a_mesh_that_misses_the_band_edges_eV": 2.72}}, {"height_ang": -13.54, "segregation_energy_eV": {"r2SCAN": 0.043}, "r2SCAN": {"without_the_guest": {"stacking": "cubic", "neighbours_ang": "3 C at 1.882, 1 C at 1.888"}, "neighbours_ang": "4 C at 2.087", "move_off_the_site_ang": 0.01, "bader_charge_e": 1.6, "gap_on_a_mesh_that_misses_the_band_edges_eV": 2.71}}, {"height_ang": 14.16, "role": "the reference", "stands_at_eV": 0.0, "r2SCAN": {"without_the_guest": {"stacking": "hexagonal", "neighbours_ang": "3 C at 1.885, 1 C at 1.894"}, "neighbours_ang": "3 C at 2.087, 1 C at 2.095", "move_off_the_site_ang": 0.0, "bader_charge_e": 1.5, "gap_on_a_mesh_that_misses_the_band_edges_eV": 2.71}}], "relaxation_volume_at_the_reference_from_the_cell's_pressure_r2SCAN_ang3": 9.7, "clean_fault_r2SCAN": {"energy_mJ_per_m2": 15.1, "expansion_along_the_normal_ang": 0.001, "volume_for_each_site_ang3": 10.32}, "perfect_crystal_r2SCAN": {"space_group": "P6_3mc (186)", "unstrained_cell_to_which_the_indices_refer": {"a_ang": 3.076, "b_ang": 3.076, "c_ang": 10.071, "alpha": 90.0, "beta": 90.0, "gamma": 120.0}, "bulk_modulus_at_fixed_shape_and_sites_GPa": 228, "unstrained_gap_on_its_own_denser_mesh_eV": 2.61}, "structures_r2SCAN": {"about": "The atoms are those nearest the guest, in Å from it, with z along the fault's normal.", "cell_ang": [[9.228, -5.328, 0.0], [0.0, 10.655, 0.0], [-1.538, -0.888, 30.214]], "at_a_height_of_-0.95_ang": ["Sn 0.000 0.000 0.000", "C -1.701 -0.983 -0.697", "C 0.000 1.965 -0.697", "C 1.702 -0.983 -0.697", "C 0.000 0.000 2.092", "Si 1.551 2.708 -0.007", "Si 3.120 -0.012 -0.007", "Si -1.570 -2.697 -0.007", "Si 1.570 -2.697 -0.007", "Si -3.120 -0.012 -0.007", "Si -1.550 2.707 -0.007", "Si -1.570 -0.907 -2.552", "Si 0.000 1.811 -2.552", "Si 1.569 -0.907 -2.552", "Si -1.554 0.897 2.567", "Si 1.554 0.897 2.567", "Si 0.000 -1.795 2.567"], "at_the_reference": ["Sn 0.000 0.000 0.000", "C 1.701 0.982 -0.707", "C 0.000 -1.964 -0.707", "C -1.701 0.982 -0.707", "C 0.000 0.001 2.095", "Si 1.573 2.694 -0.011", "Si 3.120 0.016 -0.012", "Si -1.547 -2.709 -0.011", "Si 1.547 -2.709 -0.011", "Si -3.119 0.016 -0.011", "Si -1.573 2.694 -0.011", "Si 0.000 -1.795 2.565", "Si -1.555 0.898 2.565", "Si 1.555 0.898 2.566", "Si 1.568 0.905 -2.561", "Si 0.000 -1.812 -2.561", "Si -1.569 0.905 -2.561"]}, "run_times": ["r²SCAN relaxation of the perfect crystal, in VASP (8 atoms): 614 s on 16 vCPUs (AMD EPYC).", "r²SCAN relaxation of a fault, with single points of it and of the perfect crystal, in VASP (24 atoms): 473 s on 32 vCPUs (AMD EPYC).", "a search of a guest's sites and forms on the learned potential PET-MAD (288 atoms): 173 s on 16 vCPUs (AMD EPYC).", "r²SCAN runs of the wide cell without a guest, in VASP, 2 runs (288 atoms): 865 to 6,084 s each on 32 vCPUs (AMD EPYC).", "r²SCAN relaxation and single point of a guest at one site, in VASP, 6 runs (288 atoms): 4,037 to 7,059 s each on 32 vCPUs (AMD EPYC).", "HSE06 single points on r²SCAN's structures, in VASP, 4 runs (288 atoms): 2,719 to 3,603 s each on 32 vCPUs (AMD EPYC).", "PBEsol search for the perfect crystal's volume, in VASP (8 atoms): 41 s on 16 vCPUs (AMD EPYC).", "PBEsol single points on r²SCAN's structures, in VASP, 4 runs (288 atoms): 299 to 462 s each on 32 vCPUs (AMD EPYC)."]}